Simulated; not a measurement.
{"formula": "Rb3Lu(BO3)2", "space_group": "P-3m1", "property": "Bader charges", "method": {"name": "r²SCAN, with Bader's analysis of the density", "program": "our DFT code", "known_error": "In our tests on over 100 crystals, our DFT code's and VASP's mean charges of an element differed by 0.01 e in the median, and by about 0.3 e at most, in perchlorates, where our DFT code's match a calculation with all the electrons."}, "notes": ["A Bader charge is not an oxidation state: in a salt it's usually smaller, and in an alloy it also counts how the atoms share the space.", "Our own script averages the atoms' charges, and gives any maximum of the density on a bond between two like atoms of a non-metal or metalloid to those atoms.", "The remaining notes are on the crystal's structure and ground state.", "The gap in r²SCAN is typically 20 to 30% too narrow, by our tests."], "structure": {"cell": {"a": 5.555, "c": 7.04}, "sites": [["Rb", "1a", 0, 0, 0], ["Rb", "2d", "1/3", "2/3", 0.2419], ["Lu", "1b", 0, 0, 0.5], ["B", "2d", "1/3", "2/3", 0.6841], ["O", "6i", 0.1891, 0.8109, 0.6852]], "relaxed_in": "r²SCAN", "starting_structure": "a guess, made by putting other elements into another crystal's structure, and relaxing or resizing it with learned potentials"}, "values": {"mean_charges_e": {"Rb": 0.84, "Lu": 2.26, "B": 2.39, "O": -1.6}, "mean_basin_volumes_Å3": {"Rb": 24.8, "Lu": 12.0, "B": 1.7, "O": 16.3}}, "ground_state": {"method": "r²SCAN", "program": "our DFT code", "energy_above_hull_meV_per_atom": 0, "magnetic_order": "none"}, "run_times": {"this_property": ["Our DFT code, r²SCAN single point with Bader charges (12 atoms, 288 k-points): 28 s on 4 vCPUs (Intel Xeon)."]}}